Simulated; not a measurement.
{"formula": "AgSn2(PO4)3", "space_group": "R-3", "property": "orbital make-up of the electronic states", "method": {"name": "r²SCAN, with Löwdin's projections of the states", "program": "our DFT code", "known_error": "In our tests on 61 crystals, our DFT code and VASP agreed within 0.05 eV on a centre and 1 point on a share nine times in ten, but another choice of orbitals often changes a share by 10 to 60% of itself, and typically moves a centre by 0.1 eV, or by 0.3 for an early metal's d and 0.7 for a metal's p."}, "notes": ["Our DFT code projects the states on free atoms' orbitals, made orthogonal by Löwdin's method, and our own script averages over energy, so counts and shares are approximate.", "A shell's centre is the mean energy of the middle 80% of its filled states, over all its element's atoms, and its marks are the means around their 10% and 90% points. Its count includes its share of the bonds, so a formally empty shell has one too.", "What a shell has below the lowest energy that is counted, as in the 2s bands of N, O and F, is left out, so its count can be short.", "Energies are from the valence-band top, and states are counted down to −12 eV, or −17 for Sn 5s. A shell may have gaps between its marks, so its centre is a mean and needn't be a level. Weight in a distant band can pull a mark far out, and the centre too.", "The shares of the highest filled and the lowest empty state are means over any states that are degenerate with them. Those within 0.3 eV can differ, since a flatter band nearby can outweigh that state.", "These states are calculated without spin–orbit coupling, which would split Sn 5p.", "The remaining notes are on the crystal's structure and ground state.", "r²SCAN puts Cu's and Ag's filled d levels too high, so such a compound's gap is typically 0.8 to 1.5 eV too narrow, and can close."], "caution": "Some of these results are doubtful; see the notes after them.", "structure": {"cell": {"a": 8.503, "c": 22.761}, "sites": [["Ag", "3a", 0, 0, 0], ["Ag", "3b", 0, 0, 0.5], ["Sn", "6c", 0, 0, 0.1458], ["Sn", "6c", 0, 0, 0.351], ["P", "18f", 0.0011, 0.2921, 0.7499], ["O", "18f", 0.0061, 0.803, 0.1927], ["O", "18f", 0.0239, 0.1946, 0.0881], ["O", "18f", 0.0628, 0.2225, 0.6977], ["O", "18f", 0.068, 0.2109, 0.4077]], "relaxed_in": "r²SCAN", "starting_structure": "a guess, made by putting other elements into another crystal's structure, and relaxing or resizing it with learned potentials"}, "values": {"filled_shells": {"Ag 4d": {"electrons_per_atom": 10.0, "centre_eV": -0.98, "lower_mark_eV": -2.3, "upper_mark_eV": -0.1}, "Sn 5s": {"electrons_per_atom": 0.6, "centre_eV": -9.29, "lower_mark_eV": -10.9, "upper_mark_eV": -4.9}, "Sn 5p": {"electrons_per_atom": 0.9, "centre_eV": -6.69, "lower_mark_eV": -9.2, "upper_mark_eV": -3.3}, "P 3p": {"electrons_per_atom": 1.0, "centre_eV": -5.99, "lower_mark_eV": -8.0, "upper_mark_eV": -3.5}, "O 2p": {"electrons_per_atom": 5.1, "centre_eV": -3.7, "lower_mark_eV": -7.8, "upper_mark_eV": -1.5}}, "shares_within_0.3_eV_of_the_valence_band_top_percent": {"Ag 4d": 73, "O 2p": 24, "the rest": 2}, "shares_within_0.3_eV_of_the_conduction_band_bottom_percent": {"Sn 5s": 31, "O 2p": 9, "Sn 5p": 1, "the rest": 59}, "shares_of_the_highest_filled_state_percent": {"Ag 4d": 70, "O 2p": 28, "the rest": 2}, "shares_of_the_lowest_empty_state_percent": {"Sn 5s": 31, "O 2p": 7, "the rest": 61}}, "ground_state": {"method": "r²SCAN", "program": "our DFT code", "energy_above_hull_meV_per_atom": 0, "magnetic_order": "none"}, "notes_on_the_results": {"notes": ["The rest of the states lies in shells that aren't named, such as most elements' outer s, or in no orbital, as between the atoms. At the conduction-band bottom it is so large that the named shells are a poor description. Most metals' empty p shells aren't projected on, so their neighbours' counts and shares take in part of that weight."]}, "run_times": {"this_property": ["Our DFT code, r²SCAN single point with density of states (36 atoms, 4×4×4 k-mesh, 8×8×8 k-mesh for the density of states): 60 s on 16 vCPUs (AMD EPYC)."]}}